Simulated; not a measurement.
{"solid": "ZrI3", "about": "A crystal that was calculated as a possible film or rival in conductors' atomic layer deposition. It may be unstable, or no solid at these temperatures. It was relaxed from 2 structures of databases, of which the lowest goes on, with no shaking. No other forms were searched, so this needn't be the lowest or the usual one.", "method": "Plane-wave PAW DFT, with no Hubbard U or spin–orbit coupling. rev-vdW-DF2 made the structures, and the other functionals are single points on those. Each energy had a search for lower electronic states, and is extrapolated to no smearing. optB88-vdW is close kin to rev-vdW-DF2, so their agreement shows little, and RPBE has no dispersion, which leaves layered and molecular crystals strained or unbound. Every functional's thermal terms come from rev-vdW-DF2's harmonic phonons (by phonopy), at a fixed volume, with no electronic, magnetic or configurational entropy. Melting, sublimation and other changes of phase are ignored.", "lab_check": "This sort of solid hasn't been checked against measurements here.", "formation_in_eV_an_atom": {"from": "solid Zr and I₂ as an ideal gas at 1 bar", "static_energy": {"rev-vdW-DF2": -1.266, "r²SCAN+rVV10": -1.417, "optB88-vdW": -1.339, "RPBE": -0.964}, "agreement_on_that": "The methods agree on the sign, and range over 0.45 eV an atom, or 36% of their mean.", "enthalpy_at_298_K": {"rev-vdW-DF2": -1.252, "r²SCAN+rVV10": -1.403, "optB88-vdW": -1.324, "RPBE": -0.95}, "free_energy_at_200_°C": {"rev-vdW-DF2": -0.966, "r²SCAN+rVV10": -1.117, "optB88-vdW": -1.038, "RPBE": -0.664}, "free_energy_at_300_°C": {"rev-vdW-DF2": -0.908, "r²SCAN+rVV10": -1.059, "optB88-vdW": -0.98, "RPBE": -0.606}, "free_energy_at_400_°C": {"rev-vdW-DF2": -0.85, "r²SCAN+rVV10": -1.001, "optB88-vdW": -0.923, "RPBE": -0.548}}, "in_rev-vdW-DF2": {"space_group": "P6_3/mcm (193)", "volume_in_Å³_an_atom": 38.41, "shortest_distances_in_Å": {"I–Zr": 2.915, "Zr–Zr": 3.269}, "structure": {"cell": {"a_Å": 7.366, "b_Å": 7.366, "c_Å": 6.538, "alpha": 90.0, "beta": 90.0, "gamma": 120.0}, "fractional_positions": "Zr 0.0000 0.0000 0.5000; Zr 0.0000 0.0000 0.0000; I 0.0000 0.6724 0.7500; I 0.3276 0.0000 0.2500; I 0.6724 0.6724 0.2500; I 0.3276 0.3276 0.7500; I 0.6724 0.0000 0.7500; I 0.0000 0.3276 0.2500"}, "other_forms": [{"space_group": "Pmmn (59)", "higher_by_eV_an_atom": 0.003}], "phonons": {"atoms_in_the_supercell": 24, "highest_in_cm⁻¹_with_no_LO–TO_splitting": 197, "zero_point_energy_in_eV_an_atom": 0.018, "entropy_at_298_K_in_J/K_a_mole_of_formula_units": 195.6}}, "Kohn–Sham_gap_in_eV_on_the_k-mesh,_which_can_miss_the_band_edges_or_a_crossing": {"rev-vdW-DF2": 0.13, "r²SCAN+rVV10": 0.36, "optB88-vdW": 0.16, "RPBE": 0.19}, "doubts": ["Some of these results are doubtful; see the notes after them."], "notes_on_the_results": {"doubts": ["2.7% of its modes are imaginary, down to 108i cm⁻¹, so either this structure would distort or the supercell or its k-mesh is too small. They count as 50 cm⁻¹, which makes its entropy doubtful."]}, "run_times": ["rev-vdW-DF2 relaxation of a crystal, 2 runs (8 to 16 atoms): 9 to 14 s each on 16 vCPUs (Intel Xeon).", "rev-vdW-DF2 single point, with a search for lower electronic states, 2 runs (8 to 16 atoms): 16 to 28 s each on 16 vCPUs (AMD EPYC).", "r²SCAN+rVV10 single point, with a search for lower electronic states (8 atoms): 121 s on 16 vCPUs (Intel Xeon).", "optB88-vdW single point, with a search for lower electronic states (8 atoms): 45 s on 16 vCPUs (Intel Xeon).", "RPBE single point, with a search for lower electronic states (8 atoms): 14 s on 16 vCPUs (AMD EPYC).", "rev-vdW-DF2 forces for phonopy's finite displacements, in the DFT code (24 atoms): 76 s on 16 vCPUs (Intel Xeon)."]}